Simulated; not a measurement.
{"material": "Pm-3m LaZn(100) on Fm-3m CaO(100)", "family": "metals on semiconductors and insulators", "design": {"substrate": "CaO", "film": "LaZn", "fit": 1}, "method": "One abrupt interface between two stoichiometric slabs in vacuum, at 0 K, with the film strained to the substrate. Indices are on the axes of each space group's standard setting. Each crystal was relaxed beforehand in r²SCAN+rVV10 in VASP. The learned potential PET-MAD ranked its faces and endings, and with D3 chose the arrangement, and but for magnetic metals and some other magnets set the film's thinning and inner displacements and each slab's far face, which DFT holds as they are. r²SCAN+rVV10 in our DFT code (PAW, 480 eV, dipole correction) relaxed up to 6 Å on each side of the interface, and the same atoms of each slab alone, for up to three pairs of endings. The values are those of the pair with the highest work of separation less the cost of its two cuts, which is the potential's less what the bare slabs gain in DFT. Band edges are those of the unstrained bulk crystals in HSE06, plus any spin–orbit shift from r²SCAN in VASP, lined up by the atoms' potentials in each slab's middle, and followed to the interface along any field there.", "check_against_measurements": {"summary": "The barriers were compared with published measurements on 249 pairs, whatever face was measured and with a pair's two barriers related by its measured gap, and were 0.45 eV off for electrons and 0.53 for holes (root mean square), with the largest misses on wide gaps. Their differences between two substrates under one metal beat predicting none, though for electrons only narrowly without the gaps of over 5 eV, but those between two metals on one substrate didn't: they were 0.44 eV off against 0.38, though 70% of those measured at 0.2 eV or more had the right sign. The works were compared with those of 62 pairs, mostly from liquid drops on ceramics or glass and then raised by 28% (the median by which the solid metals' calculated surface energies exceed their liquids' measured surface tensions), and were 0.76 J/m² too high on average, most of all on nitrides, SiC and diamond, and their differences were worse than predicting none (1.04 against 0.54 J/m²). The dipole is unchecked. Where two metals' barriers were calculated to differ by 0.65 eV or more, the measured difference was typically a third of that, so a ranking of metals is the calculation's, and may not hold in real contacts. The 25 electron barriers that were calculated at 0.6 eV or less, with 1.5 eV or more for holes, were 0.5 eV too low on average. About a fifth of the library was added after this comparison: most of its magnets, ordered alloys and semimetals, every crystal of over 24 atoms, and those with Pr, Nd or a noble gas. Eleven electron barriers with those metals, seven of them Cr's, were then 0.77 eV off, or 0.43 without Cr on BN, which was 2.2 eV too low. Three more were stopped unfinished.", "properties": {"electron barrier": {"bar": "missed, with an error in a change of substrate of 0.63 eV, against a bar of 0.40 and 1.31 for predicting no change", "least_change_taken_as_resolved": "0.65 eV"}, "hole barrier": {"bar": "missed, with an error in a change of substrate of 0.80 eV, against a bar of 0.40 and 1.71 for predicting no change", "least_change_taken_as_resolved": "0.8 eV"}}, "failed": {"a barrier's change between two metals on one substrate": "an error of 0.44 eV, against a bar of 0.40 and 0.38 for predicting no change", "work of separation": "an error in a change of 1.04 J/m², against a bar of 0.45 and 0.54 for predicting no change"}}, "known_limit": "Against measurements of liquid metals on crystals with a gap, this method's works of separation did worse than predicting no change. They are those of ideal, clean faces, and can be many times the measured ones, above all on diamond, SiC and nitrides. Our DFT code often warns that a k-mesh, which is shifted off Γ, lacks the crystal's symmetry. For 107 bulk crystals with that warning, the HSE06 gaps were within 0.1 eV of VASP's. Its effect on the slabs is untested.", "warnings": ["Nothing tests how far the two crystals would react in time, or whether this interface could be grown. Other faces, endings or oxygen contents can give very different values."], "caution": "Some of these results are doubtful; see the notes after them.", "substrate": {"formula": "CaO", "space_group": "Fm-3m", "lattice_lengths_A": [4.793, 4.793, 4.793], "face": "(100)", "cells_in_the_ending": 1, "outer_planes_before_relaxing": "CaO, CaO at 2.4 Å", "on_the_relaxed_bare_face": "each element's outermost atom lies at a depth of 0.0 Å for Ca and 0.0 Å for O", "hse06_gap_eV": 5.31, "r2scan_rvv10_gap_without_spin_orbit_coupling_eV": 4.16, "spin_orbit_coupling_included": false, "bare_ionisation_energy_eV": 5.2, "bare_electron_affinity_eV": -0.12}, "film": {"formula": "LaZn", "space_group": "Pm-3m", "lattice_lengths_A": [3.736, 3.736, 3.736], "face": "(100)", "cells_in_the_ending": 1, "outer_planes_before_relaxing": "Zn, La at 1.9 Å", "on_the_relaxed_bare_face": "each element's outermost atom lies at a depth of 0.0 Å for Zn and 1.0 Å for La", "note": "The lattice lengths are the unstrained crystal's, and the bare levels the strained film's.", "bare_work_function_eV": 4.04}, "fit": "4 cells of LaZn(100) on 5 of CaO(100), with [001] along [01-3], in 57.4 Å² and 112 atoms; the film is strained by +1.4% and +1.4% in the plane and −1.9% along its normal", "values": {"electron_barrier_eV": 1.68, "hole_barrier_eV": 3.63, "work_of_separation_J_per_m2": 1.0, "shortest_distance_across_A": 2.07, "interface_dipole_eV": 2.47}, "standard_errors": {}, "definitions": {"electron_barrier_eV": "The substrate's conduction edge less the Fermi level.", "hole_barrier_eV": "The Fermi level less the substrate's valence edge.", "work_of_separation_J_per_m2": "The energy to part the interface into two relaxed slabs, with the film still strained.", "shortest_distance_across_A": "The shortest distance between an atom of the substrate and one of the film.", "interface_dipole_eV": "How far joining raises the film's levels against the substrate's, from where a common vacuum level puts them."}, "search": ["the learned potential PET-MAD, with D3's dispersion, relaxed 32 placings of 2 pairs of endings, and has a work of separation of 0.99 J/m² for this one", "CaO ends, before relaxing and in one cell of its face, in CaO, CaO at 2.4 Å", "LaZn ends, before relaxing and in one cell of its face, in Zn, La at 1.9 Å"], "other_endings": ["in the same DFT with LaZn ending in La, Zn at 1.9 Å, which ranks 0.43 J/m² behind: electron barrier 0.89 eV, hole barrier 4.42 eV, dipole +2.16 eV and work of separation 0.60 J/m², with a bare work function of 2.94 eV for LaZn and La–O nearest across (its joined cell's furthest atom, of La, moved 0.91 Å; less sure, for a field in a slab)"], "bonding": "shortest distance across 2.07 Å (Zn–O, the film's atom first); contacts within 1.17 times their covalent radii and 0.7 Å of both atoms' shortest: Zn–O 5.2 per nm² at 2.07–2.15 Å, La–O 1.7 per nm² at 2.91 Å, Zn–Ca 1.7 per nm² at 3.00 Å", "structure": {"cell_A": [[3.389, 6.778, 0.0], [-6.778, 3.389, 0.0], [0.0, 0.0, 44.8]], "symbols": "Ca O Ca O Ca O Ca O Ca O Ca O Ca O Ca O Ca O Ca O Ca O Ca O Ca O Ca O Ca O Ca O Ca O Ca O Ca O Ca O Ca O Ca O Ca O Ca O Ca O Ca O Ca O Ca O Ca O Ca O Ca O Ca O Ca O Ca O Ca O Ca O Ca O Ca O Ca O Ca O La Zn La Zn La Zn La Zn La Zn La Zn La Zn La Zn La Zn La Zn La Zn La Zn La Zn La Zn La Zn La Zn", "substrate_atoms": 80, "positions_from_the_learned_potential_A": [[-1.69, 5.08, 6.79], [-3.39, 3.39, 6.82], [-3.39, 3.39, 9.15], [-1.7, 5.08, 9.16], [-1.69, 5.08, 11.54], [-3.39, 3.39, 11.54], [-3.39, 3.39, 13.94], [-1.69, 5.08, 13.94], [-1.69, 5.08, 16.34], [-3.39, 3.39, 16.34], [-3.39, 3.39, 18.73], [-1.69, 5.08, 18.73], [-1.69, 5.08, 21.11], [-3.38, 3.4, 21.15], [-3.41, 3.41, 23.55], [-1.68, 5.06, 23.71], [-1.69, 8.47, 6.79], [-3.39, 6.78, 6.82], [-3.39, 6.78, 9.15], [-1.7, 8.47, 9.16], [-1.69, 8.47, 11.54], [-3.39, 6.78, 11.54], [-3.39, 6.78, 13.94], [-1.69, 8.47, 13.94], [-1.69, 8.47, 16.34], [-3.39, 6.78, 16.34], [-3.39, 6.78, 18.73], [-1.69, 8.47, 18.73], [-1.7, 8.47, 21.11], [-3.38, 6.76, 21.13], [-3.43, 6.73, 23.49], [-1.73, 8.42, 23.44], [-5.08, 5.08, 6.79], [-3.39, 10.16, 6.82], [-3.39, 10.17, 9.15], [-5.08, 5.08, 9.16], [-5.08, 5.08, 11.54], [-6.78, 3.39, 11.54], [-6.78, 3.39, 13.94], [-5.08, 5.08, 13.94], [-5.08, 5.08, 16.34], [-6.78, 3.39, 16.34], [3.39, 6.78, 18.73], [-5.08, 5.08, 18.73], [-5.09, 5.08, 21.1], [-6.77, 3.39, 21.14], [-6.72, 3.42, 23.56], [-5.09, 5.12, 23.43], [1.7, 5.08, 6.79], [-0.0, 3.39, 6.82], [0.0, 3.39, 9.15], [1.69, 5.08, 9.16], [1.69, 5.08, 11.54], [0.0, 3.39, 11.54], [0.0, 3.39, 13.94], [1.69, 5.08, 13.94], [1.69, 5.08, 16.34], [0.0, 3.39, 16.34], [0.0, 3.39, 18.73], [1.69, 5.08, 18.73], [1.71, 5.1, 21.1], [-0.01, 3.41, 21.12], [0.03, 3.39, 23.46], [1.68, 5.12, 23.42], [-1.69, 1.69, 6.79], [-0.0, 6.78, 6.82], [0.0, 6.78, 9.15], [-1.7, 1.69, 9.16], [-1.69, 1.69, 11.54], [0.0, 6.78, 11.54], [0.0, 6.78, 13.94], [-1.69, 1.69, 13.94], [-1.69, 1.69, 16.34], [0.0, 6.78, 16.34], [0.0, 6.78, 18.73], [-1.69, 1.69, 18.73], [-1.69, 1.69, 21.11], [-0.01, 6.77, 21.15], [-0.0, 6.8, 23.54], [-1.66, 1.71, 23.45], [-1.61, 4.28, 38.01], [0.93, 5.13, 36.41], [-1.61, 4.29, 34.51], [0.93, 5.14, 32.75], [-1.61, 4.29, 30.92], [0.78, 4.7, 29.01], [-1.49, 4.82, 26.44], [1.69, 5.27, 25.51], [0.08, 7.67, 38.01], [-0.76, 1.74, 36.41], [0.08, 7.68, 34.51], [-0.76, 1.75, 32.75], [0.09, 7.68, 30.92], [-0.7, 2.16, 28.99], [0.2, 7.44, 27.78], [-1.55, 1.72, 25.57], [-5.0, 5.97, 38.01], [-2.46, 6.83, 36.41], [-5.0, 5.98, 34.51], [-2.46, 6.83, 32.75], [-5.0, 5.99, 30.92], [-2.65, 6.55, 28.98], [-5.18, 5.85, 26.85], [-1.96, 8.14, 25.54], [-3.31, 9.36, 38.01], [-4.15, 3.44, 36.41], [-3.31, 9.37, 34.51], [-4.15, 3.45, 32.75], [-3.3, 9.38, 30.92], [-3.86, 3.69, 28.93], [-3.35, 9.42, 27.76], [-3.9, 3.13, 26.43]], "relaxed_positions_A": [[-1.69, 5.08, 6.79], [-3.39, 3.39, 6.82], [-3.39, 3.39, 9.15], [-1.7, 5.08, 9.16], [-1.69, 5.08, 11.54], [-3.39, 3.39, 11.54], [-3.39, 3.39, 13.94], [-1.69, 5.08, 13.94], [-1.69, 5.08, 16.34], [-3.39, 3.39, 16.34], [-3.39, 3.39, 18.73], [-1.69, 5.08, 18.73], [-1.69, 5.08, 21.13], [-3.38, 3.4, 21.14], [-3.41, 3.41, 23.56], [-1.68, 5.08, 23.62], [-1.69, 8.47, 6.79], [-3.39, 6.78, 6.82], [-3.39, 6.78, 9.15], [-1.7, 8.47, 9.16], [-1.69, 8.47, 11.54], [-3.39, 6.78, 11.54], [-3.39, 6.78, 13.94], [-1.69, 8.47, 13.94], [-1.69, 8.47, 16.34], [-3.39, 6.78, 16.34], [-3.39, 6.78, 18.73], [-1.69, 8.47, 18.73], [-1.7, 8.48, 21.11], [-3.38, 6.77, 21.12], [-3.42, 6.73, 23.48], [-1.72, 8.44, 23.44], [-5.08, 5.08, 6.79], [-3.39, 10.16, 6.82], [-3.39, 10.17, 9.15], [-5.08, 5.08, 9.16], [-5.08, 5.08, 11.54], [-6.78, 3.39, 11.54], [-6.78, 3.39, 13.94], [-5.08, 5.08, 13.94], [-5.08, 5.08, 16.34], [-6.78, 3.39, 16.34], [3.39, 6.78, 18.73], [-5.08, 5.08, 18.73], [-5.08, 5.08, 21.1], [-6.77, 3.39, 21.12], [-6.72, 3.43, 23.53], [-5.08, 5.12, 23.42], [1.7, 5.08, 6.79], [-0.0, 3.39, 6.82], [0.0, 3.39, 9.15], [1.69, 5.08, 9.16], [1.69, 5.08, 11.54], [0.0, 3.39, 11.54], [0.0, 3.39, 13.94], [1.69, 5.08, 13.94], [1.69, 5.08, 16.34], [0.0, 3.39, 16.34], [0.0, 3.39, 18.73], [1.69, 5.08, 18.73], [1.7, 5.1, 21.11], [-0.01, 3.4, 21.12], [0.02, 3.39, 23.47], [1.68, 5.11, 23.42], [-1.69, 1.69, 6.79], [-0.0, 6.78, 6.82], [0.0, 6.78, 9.15], [-1.7, 1.69, 9.16], [-1.69, 1.69, 11.54], [0.0, 6.78, 11.54], [0.0, 6.78, 13.94], [-1.69, 1.69, 13.94], [-1.69, 1.69, 16.34], [0.0, 6.78, 16.34], [0.0, 6.78, 18.73], [-1.69, 1.69, 18.73], [-1.7, 1.7, 21.12], [-0.01, 6.78, 21.13], [-0.01, 6.8, 23.53], [-1.68, 1.7, 23.44], [-1.67, 4.18, 38.32], [0.87, 5.03, 36.71], [-1.67, 4.19, 34.81], [0.87, 5.04, 33.05], [-1.67, 4.19, 31.22], [0.64, 4.53, 29.13], [-1.44, 4.87, 26.52], [1.76, 5.23, 25.48], [0.02, 7.57, 38.32], [-0.82, 1.64, 36.71], [0.02, 7.58, 34.81], [-0.82, 1.65, 33.05], [0.02, 7.58, 31.22], [-0.75, 2.13, 29.12], [0.26, 7.37, 27.86], [-1.55, 1.73, 25.59], [-5.06, 5.87, 38.32], [-2.52, 6.73, 36.71], [-5.06, 5.88, 34.81], [-2.52, 6.73, 33.05], [-5.06, 5.89, 31.22], [-2.7, 6.4, 29.12], [-5.23, 5.69, 26.92], [-1.98, 8.21, 25.55], [-3.37, 9.26, 38.32], [-4.21, 3.34, 36.71], [-3.37, 9.27, 34.81], [-4.21, 3.34, 33.05], [-3.36, 9.28, 31.22], [-3.83, 3.63, 29.03], [-3.45, 9.22, 27.88], [-3.83, 3.09, 26.51]], "largest_force_eV_per_A": 0.051}, "notes_on_the_results": {"warnings": ["The joined cell has rearranged, moving an atom of Zn in LaZn by 1.6 Å, and another search could end elsewhere.", "In the joined cell, through much of the slab of LaZn, some distances between neighbours have changed by about 0.6 Å beyond any strain, so it may no longer have the structure that is named."]}, "run_times": ["structure search with the learned potential PET-MAD and D3 (112 atoms): 119 s on 16 vCPUs (AMD EPYC).", "r²SCAN+rVV10 potentials and edges of a bulk crystal in our DFT code (2 atoms): 4 s on 16 vCPUs (AMD EPYC).", "HSE06 band edges of a bulk crystal in our DFT code (2 atoms): 9 s on 16 vCPUs (AMD EPYC).", "r²SCAN+rVV10 relaxation of a slab in our DFT code, 3 runs (32 to 112 atoms): 220 to 2,282 s each on 16 vCPUs (Intel Xeon).", "r²SCAN+rVV10 single point of a slab in our DFT code, 4 runs (32 to 112 atoms): 107 to 1,508 s each on 16 vCPUs (AMD EPYC, Intel Xeon).", "r²SCAN+rVV10 relaxation of a slab in our DFT code (80 atoms): 39 s on 16 vCPUs (AMD EPYC).", "r²SCAN+rVV10 single point of a slab in our DFT code (80 atoms): 41 s on 16 vCPUs (AMD EPYC).", "r²SCAN+rVV10 relaxation of a slab in our DFT code (112 atoms): 3,135 s on 16 vCPUs (Intel Xeon)."]}